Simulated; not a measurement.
{"series": "On ZnF₂(110), one Zn atom takes 1 of a neutral base", "what_changes": "the ligand", "about": "These values are gathered from the members' own records, and the series may have further members that aren't given here. A pair of members is compared in the methods that have both. The methods disagree on it if two put it in opposite orders, each by more than any stated margin, and it's otherwise too close to tell if one is within that margin. Signs are counted likewise. A percentage is null where the mean size is within the margin. Agreement between methods doesn't show that they're right.", "quantities": [{"quantity": "the energy to take up the last ligand, in eV", "methods_and_checks": ["A model of a step in thermal atomic layer etching. Materials and reagents are varied systematically, so this pair needn't be a known or workable etch. Each value is the energy of its equation's right side less the left, so a large positive one is a very unfavourable step. What isn't in square brackets is a gas. Each gas is the one written molecule, though some would condense or form dimers, as those of Al and Ga do strongly. Plane-wave PAW DFT, with no zero-point terms. Learned potentials proposed the structures, r²SCAN+rVV10 converged them, and any other method is a single point on those. RPBE has no dispersion term, so can put a state that dispersion binds, as it does a large adsorbed molecule, far too high. This sort of step hasn't been checked against measurements on surfaces. With two or more ligands on the atom, one search alone can miss a far lower form. "], "members": [{"member": "CH₃CN", "note": "[surface] + CH₃CN → [Zn with 1 CH₃CN].", "r²SCAN+rVV10": -1.35, "HSE06-D3(BJ)": -1.2, "rev-vdW-DF2": -1.15, "RPBE": -0.52, "ωB97M-V": -1.25}, {"member": "CO", "note": "[surface] + CO → [Zn with 1 CO].", "r²SCAN+rVV10": -0.68, "HSE06-D3(BJ)": -0.56, "rev-vdW-DF2": -0.56, "RPBE": -0.16, "ωB97M-V": -0.56}, {"member": "DME", "note": "[surface] + DME → [Zn with 1 DME]. DME is 1,2-dimethoxyethane.", "r²SCAN+rVV10": -2.07, "HSE06-D3(BJ)": -1.76, "rev-vdW-DF2": -1.69, "RPBE": -0.25, "ωB97M-V": -2.04}, {"member": "NH₃", "note": "[surface] + NH₃ → [Zn with 1 NH₃].", "r²SCAN+rVV10": -1.64, "HSE06-D3(BJ)": -1.52, "rev-vdW-DF2": -1.49, "RPBE": -0.96, "ωB97M-V": -1.55}, {"member": "NMe₃", "note": "[surface] + NMe₃ → [Zn with 1 NMe₃]. NMe₃ is trimethylamine.", "r²SCAN+rVV10": -1.75, "HSE06-D3(BJ)": -1.53, "rev-vdW-DF2": -1.51, "RPBE": -0.41, "ωB97M-V": -1.71}, {"member": "N₂H₄", "note": "[surface] + N₂H₄ → [Zn with 1 N₂H₄].", "r²SCAN+rVV10": -2.36, "HSE06-D3(BJ)": -2.11, "rev-vdW-DF2": -2.1, "RPBE": -1.21, "ωB97M-V": -2.25}, {"member": "PEt₃", "note": "[surface] + PEt₃ → [Zn with 1 PEt₃]. PEt₃ is triethylphosphine.", "r²SCAN+rVV10": -2.29, "HSE06-D3(BJ)": -2.09, "rev-vdW-DF2": -1.93, "RPBE": -0.35, "ωB97M-V": -2.12}, {"member": "PMe₃", "note": "[surface] + PMe₃ → [Zn with 1 PMe₃]. PMe₃ is trimethylphosphine.", "r²SCAN+rVV10": -1.99, "HSE06-D3(BJ)": -1.9, "rev-vdW-DF2": -1.77, "RPBE": -0.79, "ωB97M-V": -1.85}, {"member": "THF", "note": "[surface] + THF → [Zn with 1 THF]. THF is tetrahydrofuran.", "r²SCAN+rVV10": -1.53, "HSE06-D3(BJ)": -1.34, "rev-vdW-DF2": -1.29, "RPBE": -0.4, "ωB97M-V": -1.48}, {"member": "TMEDA", "note": "[surface] + TMEDA → [Zn with 1 TMEDA]. TMEDA is tetramethylethylenediamine.", "r²SCAN+rVV10": -2.74, "HSE06-D3(BJ)": -2.38, "rev-vdW-DF2": -2.3, "RPBE": -0.29, "ωB97M-V": -2.68}, {"member": "en", "note": "[surface] + en → [Zn with 1 en]. en is ethylenediamine.", "r²SCAN+rVV10": -3.09, "HSE06-D3(BJ)": -2.87, "rev-vdW-DF2": -2.78, "RPBE": -1.56, "ωB97M-V": -2.96}, {"member": "py", "note": "[surface] + pyridine → [Zn with 1 py]. py is pyridine.", "r²SCAN+rVV10": -1.75, "HSE06-D3(BJ)": -1.63, "rev-vdW-DF2": -1.55, "RPBE": -0.73, "ωB97M-V": -1.68}], "agreement": {"margin": 0.03, "all methods but RPBE": {"on_each_member's_sign": {"agree": 12, "disagree": 0}, "on_each_pair's_order": {"agree": 62, "disagree": 1, "too_close_to_tell": 3}}, "all methods": {"on_each_member's_sign": {"agree": 12, "disagree": 0}, "on_each_pair's_order": {"agree": 38, "disagree": 25, "too_close_to_tell": 3}}, "HSE06-D3(BJ) against r²SCAN+rVV10": {"on_each_member's_sign": {"agree": 12, "disagree": 0}, "on_each_pair's_order": {"agree": 62, "disagree": 1, "too_close_to_tell": 3}, "mean_difference": 0.196, "mean_absolute_difference_as_percent_of_the_mean_size": 10.1, "mean_absolute_difference_in_changes_between_members_as_percent_of_their_mean_size": 12.8}, "rev-vdW-DF2 against r²SCAN+rVV10": {"on_each_member's_sign": {"agree": 12, "disagree": 0}, "on_each_pair's_order": {"agree": 63, "disagree": 1, "too_close_to_tell": 2}, "mean_difference": 0.26, "mean_absolute_difference_as_percent_of_the_mean_size": 13.4, "mean_absolute_difference_in_changes_between_members_as_percent_of_their_mean_size": 15.0}, "ωB97M-V against r²SCAN+rVV10": {"on_each_member's_sign": {"agree": 12, "disagree": 0}, "on_each_pair's_order": {"agree": 65, "disagree": 0, "too_close_to_tell": 1}, "mean_difference": 0.0925, "mean_absolute_difference_as_percent_of_the_mean_size": 4.8, "mean_absolute_difference_in_changes_between_members_as_percent_of_their_mean_size": 7.0}, "RPBE against r²SCAN+rVV10": {"on_each_member's_sign": {"agree": 12, "disagree": 0}, "on_each_pair's_order": {"agree": 39, "disagree": 25, "too_close_to_tell": 2}, "mean_difference": 1.3, "mean_absolute_difference_as_percent_of_the_mean_size": 67.2, "mean_absolute_difference_in_changes_between_members_as_percent_of_their_mean_size": 86.7}}}, {"quantity": "the energy for the atom to leave with its ligands, in eV", "methods_and_checks": ["A model of a step in thermal atomic layer etching. Materials and reagents are varied systematically, so this pair needn't be a known or workable etch. Each value is the energy of its equation's right side less the left, so a large positive one is a very unfavourable step. What isn't in square brackets is a gas. Each gas is the one written molecule, though some would condense or form dimers, as those of Al and Ga do strongly. Plane-wave PAW DFT, with no zero-point terms. Learned potentials proposed the structures, r²SCAN+rVV10 converged them, and any other method is a single point on those. RPBE has no dispersion term, so can put a state that dispersion binds, as it does a large adsorbed molecule, far too high. This sort of step hasn't been checked against measurements on surfaces. With two or more ligands on the atom, one search alone can miss a far lower form. "], "members": [{"member": "CH₃CN", "note": "[Zn with 1 CH₃CN] → [vacancy] + ZnF₂(CH₃CN). In r²SCAN+rVV10 the vacancy can heal by 0.7 eV.", "r²SCAN+rVV10": 4.68, "HSE06-D3(BJ)": 4.14, "rev-vdW-DF2": 3.7, "RPBE": 1.95, "ωB97M-V": 4.46}, {"member": "CO", "note": "[Zn with 1 CO] → [vacancy] + ZnF₂(CO). In r²SCAN+rVV10 the vacancy can heal by 0.7 eV.", "r²SCAN+rVV10": 4.43, "HSE06-D3(BJ)": 3.91, "rev-vdW-DF2": 3.47, "RPBE": 1.9, "ωB97M-V": 4.2}, {"member": "DME", "note": "[Zn with 1 DME] → [vacancy] + ZnF₂(DME). In r²SCAN+rVV10 the vacancy can heal by 0.7 eV.", "r²SCAN+rVV10": 4.88, "HSE06-D3(BJ)": 4.32, "rev-vdW-DF2": 3.85, "RPBE": 1.61, "ωB97M-V": 4.74}, {"member": "NH₃", "note": "[Zn with 1 NH₃] → [vacancy] + ZnF₂(NH₃). In r²SCAN+rVV10 the vacancy can heal by 0.7 eV.", "r²SCAN+rVV10": 4.69, "HSE06-D3(BJ)": 4.18, "rev-vdW-DF2": 3.74, "RPBE": 2.13, "ωB97M-V": 4.47}, {"member": "NMe₃", "note": "[Zn with 1 NMe₃] → [vacancy] + ZnF₂(NMe₃). In r²SCAN+rVV10 the vacancy can heal by 0.7 eV.", "r²SCAN+rVV10": 4.63, "HSE06-D3(BJ)": 4.08, "rev-vdW-DF2": 3.65, "RPBE": 1.6, "ωB97M-V": 4.47}, {"member": "N₂H₄", "note": "[Zn with 1 N₂H₄] → [vacancy] + ZnF₂(N₂H₄). In r²SCAN+rVV10 the vacancy can heal by 0.7 eV.", "r²SCAN+rVV10": 5.28, "HSE06-D3(BJ)": 4.67, "rev-vdW-DF2": 4.25, "RPBE": 2.34, "ωB97M-V": 5.06}, {"member": "PEt₃", "note": "[Zn with 1 PEt₃] → [vacancy] + ZnF₂(PEt₃). In r²SCAN+rVV10 the vacancy can heal by 0.7 eV.", "r²SCAN+rVV10": 5.05, "HSE06-D3(BJ)": 4.45, "rev-vdW-DF2": 3.96, "RPBE": 1.35, "ωB97M-V": 4.83}, {"member": "PMe₃", "note": "[Zn with 1 PMe₃] → [vacancy] + ZnF₂(PMe₃). In r²SCAN+rVV10 the vacancy can heal by 0.7 eV.", "r²SCAN+rVV10": 4.89, "HSE06-D3(BJ)": 4.42, "rev-vdW-DF2": 3.93, "RPBE": 1.9, "ωB97M-V": 4.71}, {"member": "THF", "note": "[Zn with 1 THF] → [vacancy] + ZnF₂(THF). In r²SCAN+rVV10 the vacancy can heal by 0.7 eV.", "r²SCAN+rVV10": 4.66, "HSE06-D3(BJ)": 4.13, "rev-vdW-DF2": 3.66, "RPBE": 1.79, "ωB97M-V": 4.48}, {"member": "TMEDA", "note": "[Zn with 1 TMEDA] → [vacancy] + ZnF₂(TMEDA). In r²SCAN+rVV10 the vacancy can heal by 0.7 eV.", "r²SCAN+rVV10": 4.82, "HSE06-D3(BJ)": 4.2, "rev-vdW-DF2": 3.76, "RPBE": 1.02, "ωB97M-V": 4.66}, {"member": "en", "note": "[Zn with 1 en] → [vacancy] + ZnF₂(en). In r²SCAN+rVV10 the vacancy can heal by 0.7 eV.", "r²SCAN+rVV10": 5.4, "HSE06-D3(BJ)": 4.86, "rev-vdW-DF2": 4.41, "RPBE": 2.32, "ωB97M-V": 5.17}, {"member": "py", "note": "[Zn with 1 py] → [vacancy] + ZnF₂(py). In r²SCAN+rVV10 the vacancy can heal by 0.7 eV.", "r²SCAN+rVV10": 4.58, "HSE06-D3(BJ)": 4.09, "rev-vdW-DF2": 3.61, "RPBE": 1.79, "ωB97M-V": 4.39}], "agreement": {"margin": 0.03, "all methods but RPBE": {"on_each_member's_sign": {"agree": 12, "disagree": 0}, "on_each_pair's_order": {"agree": 56, "disagree": 0, "too_close_to_tell": 10}}, "all methods": {"on_each_member's_sign": {"agree": 12, "disagree": 0}, "on_each_pair's_order": {"agree": 30, "disagree": 25, "too_close_to_tell": 11}}, "HSE06-D3(BJ) against r²SCAN+rVV10": {"on_each_member's_sign": {"agree": 12, "disagree": 0}, "on_each_pair's_order": {"agree": 58, "disagree": 0, "too_close_to_tell": 8}, "mean_difference": -0.545, "mean_absolute_difference_as_percent_of_the_mean_size": 11.3, "mean_absolute_difference_in_changes_between_members_as_percent_of_their_mean_size": 16.6}, "rev-vdW-DF2 against r²SCAN+rVV10": {"on_each_member's_sign": {"agree": 12, "disagree": 0}, "on_each_pair's_order": {"agree": 59, "disagree": 0, "too_close_to_tell": 7}, "mean_difference": -1.0, "mean_absolute_difference_as_percent_of_the_mean_size": 20.7, "mean_absolute_difference_in_changes_between_members_as_percent_of_their_mean_size": 15.1}, "ωB97M-V against r²SCAN+rVV10": {"on_each_member's_sign": {"agree": 12, "disagree": 0}, "on_each_pair's_order": {"agree": 59, "disagree": 0, "too_close_to_tell": 7}, "mean_difference": -0.196, "mean_absolute_difference_as_percent_of_the_mean_size": 4.1, "mean_absolute_difference_in_changes_between_members_as_percent_of_their_mean_size": 11.0}, "RPBE against r²SCAN+rVV10": {"on_each_member's_sign": {"agree": 12, "disagree": 0}, "on_each_pair's_order": {"agree": 32, "disagree": 25, "too_close_to_tell": 9}, "mean_difference": -3.02, "mean_absolute_difference_as_percent_of_the_mean_size": 62.6, "mean_absolute_difference_in_changes_between_members_as_percent_of_their_mean_size": 137.6}}}, {"quantity": "the energy of the whole removal from this site, in eV", "methods_and_checks": ["A model of a step in thermal atomic layer etching. Materials and reagents are varied systematically, so this pair needn't be a known or workable etch. Each value is the energy of its equation's right side less the left, so a large positive one is a very unfavourable step. What isn't in square brackets is a gas. Each gas is the one written molecule, though some would condense or form dimers, as those of Al and Ga do strongly. Plane-wave PAW DFT, with no zero-point terms. Learned potentials proposed the structures, r²SCAN+rVV10 converged them, and any other method is a single point on those. RPBE has no dispersion term, so can put a state that dispersion binds, as it does a large adsorbed molecule, far too high. This sort of step hasn't been checked against measurements on surfaces. With two or more ligands on the atom, one search alone can miss a far lower form. "], "members": [{"member": "CH₃CN", "note": "[surface] + CH₃CN → [vacancy] + ZnF₂(CH₃CN). In r²SCAN+rVV10 the vacancy can heal by 0.7 eV.", "r²SCAN+rVV10": 3.34, "HSE06-D3(BJ)": 2.94, "rev-vdW-DF2": 2.54, "RPBE": 1.43, "ωB97M-V": 3.21}, {"member": "CO", "note": "[surface] + CO → [vacancy] + ZnF₂(CO). In r²SCAN+rVV10 the vacancy can heal by 0.7 eV.", "r²SCAN+rVV10": 3.75, "HSE06-D3(BJ)": 3.35, "rev-vdW-DF2": 2.91, "RPBE": 1.74, "ωB97M-V": 3.64}, {"member": "DME", "note": "[surface] + DME → [vacancy] + ZnF₂(DME). In r²SCAN+rVV10 the vacancy can heal by 0.7 eV.", "r²SCAN+rVV10": 2.81, "HSE06-D3(BJ)": 2.56, "rev-vdW-DF2": 2.15, "RPBE": 1.36, "ωB97M-V": 2.7}, {"member": "NH₃", "note": "[surface] + NH₃ → [vacancy] + ZnF₂(NH₃). In r²SCAN+rVV10 the vacancy can heal by 0.7 eV.", "r²SCAN+rVV10": 3.04, "HSE06-D3(BJ)": 2.66, "rev-vdW-DF2": 2.25, "RPBE": 1.16, "ωB97M-V": 2.92}, {"member": "NMe₃", "note": "[surface] + NMe₃ → [vacancy] + ZnF₂(NMe₃). In r²SCAN+rVV10 the vacancy can heal by 0.7 eV.", "r²SCAN+rVV10": 2.88, "HSE06-D3(BJ)": 2.55, "rev-vdW-DF2": 2.14, "RPBE": 1.2, "ωB97M-V": 2.76}, {"member": "N₂H₄", "note": "[surface] + N₂H₄ → [vacancy] + ZnF₂(N₂H₄). In r²SCAN+rVV10 the vacancy can heal by 0.7 eV.", "r²SCAN+rVV10": 2.92, "HSE06-D3(BJ)": 2.56, "rev-vdW-DF2": 2.16, "RPBE": 1.13, "ωB97M-V": 2.81}, {"member": "PEt₃", "note": "[surface] + PEt₃ → [vacancy] + ZnF₂(PEt₃). In r²SCAN+rVV10 the vacancy can heal by 0.7 eV.", "r²SCAN+rVV10": 2.75, "HSE06-D3(BJ)": 2.36, "rev-vdW-DF2": 2.02, "RPBE": 1.0, "ωB97M-V": 2.71}, {"member": "PMe₃", "note": "[surface] + PMe₃ → [vacancy] + ZnF₂(PMe₃). In r²SCAN+rVV10 the vacancy can heal by 0.7 eV.", "r²SCAN+rVV10": 2.9, "HSE06-D3(BJ)": 2.52, "rev-vdW-DF2": 2.16, "RPBE": 1.11, "ωB97M-V": 2.86}, {"member": "THF", "note": "[surface] + THF → [vacancy] + ZnF₂(THF). In r²SCAN+rVV10 the vacancy can heal by 0.7 eV.", "r²SCAN+rVV10": 3.13, "HSE06-D3(BJ)": 2.79, "rev-vdW-DF2": 2.37, "RPBE": 1.39, "ωB97M-V": 3.0}, {"member": "TMEDA", "note": "[surface] + TMEDA → [vacancy] + ZnF₂(TMEDA). In r²SCAN+rVV10 the vacancy can heal by 0.7 eV.", "r²SCAN+rVV10": 2.09, "HSE06-D3(BJ)": 1.82, "rev-vdW-DF2": 1.46, "RPBE": 0.74, "ωB97M-V": 1.98}, {"member": "en", "note": "[surface] + en → [vacancy] + ZnF₂(en). In r²SCAN+rVV10 the vacancy can heal by 0.7 eV.", "r²SCAN+rVV10": 2.31, "HSE06-D3(BJ)": 1.99, "rev-vdW-DF2": 1.64, "RPBE": 0.76, "ωB97M-V": 2.21}, {"member": "py", "note": "[surface] + pyridine → [vacancy] + ZnF₂(py). In r²SCAN+rVV10 the vacancy can heal by 0.7 eV.", "r²SCAN+rVV10": 2.83, "HSE06-D3(BJ)": 2.46, "rev-vdW-DF2": 2.06, "RPBE": 1.06, "ωB97M-V": 2.71}], "agreement": {"margin": 0.03, "all methods but RPBE": {"on_each_member's_sign": {"agree": 12, "disagree": 0}, "on_each_pair's_order": {"agree": 57, "disagree": 2, "too_close_to_tell": 7}}, "all methods": {"on_each_member's_sign": {"agree": 12, "disagree": 0}, "on_each_pair's_order": {"agree": 52, "disagree": 8, "too_close_to_tell": 6}}, "HSE06-D3(BJ) against r²SCAN+rVV10": {"on_each_member's_sign": {"agree": 12, "disagree": 0}, "on_each_pair's_order": {"agree": 59, "disagree": 1, "too_close_to_tell": 6}, "mean_difference": -0.349, "mean_absolute_difference_as_percent_of_the_mean_size": 12.1, "mean_absolute_difference_in_changes_between_members_as_percent_of_their_mean_size": 11.7}, "rev-vdW-DF2 against r²SCAN+rVV10": {"on_each_member's_sign": {"agree": 12, "disagree": 0}, "on_each_pair's_order": {"agree": 59, "disagree": 0, "too_close_to_tell": 7}, "mean_difference": -0.741, "mean_absolute_difference_as_percent_of_the_mean_size": 25.6, "mean_absolute_difference_in_changes_between_members_as_percent_of_their_mean_size": 14.8}, "ωB97M-V against r²SCAN+rVV10": {"on_each_member's_sign": {"agree": 12, "disagree": 0}, "on_each_pair's_order": {"agree": 61, "disagree": 0, "too_close_to_tell": 5}, "mean_difference": -0.103, "mean_absolute_difference_as_percent_of_the_mean_size": 3.6, "mean_absolute_difference_in_changes_between_members_as_percent_of_their_mean_size": 6.4}, "RPBE against r²SCAN+rVV10": {"on_each_member's_sign": {"agree": 12, "disagree": 0}, "on_each_pair's_order": {"agree": 54, "disagree": 6, "too_close_to_tell": 6}, "mean_difference": -1.72, "mean_absolute_difference_as_percent_of_the_mean_size": 59.5, "mean_absolute_difference_in_changes_between_members_as_percent_of_their_mean_size": 45.6}}}, {"quantity": "the energy of the whole removal from the bulk crystal, in eV", "methods_and_checks": ["A model of a step in thermal atomic layer etching. Materials and reagents are varied systematically, so this pair needn't be a known or workable etch. Each value is the energy of its equation's right side less the left, so a large positive one is a very unfavourable step. What isn't in square brackets is a gas. Each gas is the one written molecule, though some would condense or form dimers, as those of Al and Ga do strongly. Plane-wave PAW DFT, with no zero-point terms. Learned potentials proposed the structures, r²SCAN+rVV10 converged them, and any other method is a single point on those. RPBE has no dispersion term, so can put a state that dispersion binds, as it does a large adsorbed molecule, far too high. This sort of step hasn't been checked against measurements on surfaces. With two or more ligands on the atom, one search alone can miss a far lower form. "], "members": [{"member": "CH₃CN", "note": "[Zn's share of the crystal] + CH₃CN → ZnF₂(CH₃CN).", "r²SCAN+rVV10": 2.16, "HSE06-D3(BJ)": 1.93, "rev-vdW-DF2": 1.62, "RPBE": 0.88, "ωB97M-V": 2.08}, {"member": "CO", "note": "[Zn's share of the crystal] + CO → ZnF₂(CO).", "r²SCAN+rVV10": 2.57, "HSE06-D3(BJ)": 2.34, "rev-vdW-DF2": 1.98, "RPBE": 1.19, "ωB97M-V": 2.51}, {"member": "DME", "note": "[Zn's share of the crystal] + DME → ZnF₂(DME).", "r²SCAN+rVV10": 1.63, "HSE06-D3(BJ)": 1.55, "rev-vdW-DF2": 1.23, "RPBE": 0.8, "ωB97M-V": 1.57}, {"member": "NH₃", "note": "[Zn's share of the crystal] + NH₃ → ZnF₂(NH₃).", "r²SCAN+rVV10": 1.87, "HSE06-D3(BJ)": 1.65, "rev-vdW-DF2": 1.33, "RPBE": 0.61, "ωB97M-V": 1.79}, {"member": "NMe₃", "note": "[Zn's share of the crystal] + NMe₃ → ZnF₂(NMe₃).", "r²SCAN+rVV10": 1.7, "HSE06-D3(BJ)": 1.54, "rev-vdW-DF2": 1.21, "RPBE": 0.64, "ωB97M-V": 1.64}, {"member": "N₂H₄", "note": "[Zn's share of the crystal] + N₂H₄ → ZnF₂(N₂H₄).", "r²SCAN+rVV10": 1.74, "HSE06-D3(BJ)": 1.55, "rev-vdW-DF2": 1.23, "RPBE": 0.58, "ωB97M-V": 1.69}, {"member": "PEt₃", "note": "[Zn's share of the crystal] + PEt₃ → ZnF₂(PEt₃).", "r²SCAN+rVV10": 1.58, "HSE06-D3(BJ)": 1.35, "rev-vdW-DF2": 1.1, "RPBE": 0.45, "ωB97M-V": 1.59}, {"member": "PMe₃", "note": "[Zn's share of the crystal] + PMe₃ → ZnF₂(PMe₃).", "r²SCAN+rVV10": 1.72, "HSE06-D3(BJ)": 1.51, "rev-vdW-DF2": 1.23, "RPBE": 0.56, "ωB97M-V": 1.73}, {"member": "THF", "note": "[Zn's share of the crystal] + THF → ZnF₂(THF).", "r²SCAN+rVV10": 1.95, "HSE06-D3(BJ)": 1.78, "rev-vdW-DF2": 1.44, "RPBE": 0.84, "ωB97M-V": 1.87}, {"member": "TMEDA", "note": "[Zn's share of the crystal] + TMEDA → ZnF₂(TMEDA).", "r²SCAN+rVV10": 0.91, "HSE06-D3(BJ)": 0.81, "rev-vdW-DF2": 0.53, "RPBE": 0.19, "ωB97M-V": 0.85}, {"member": "en", "note": "[Zn's share of the crystal] + en → ZnF₂(en).", "r²SCAN+rVV10": 1.13, "HSE06-D3(BJ)": 0.98, "rev-vdW-DF2": 0.71, "RPBE": 0.21, "ωB97M-V": 1.09}, {"member": "py", "note": "[Zn's share of the crystal] + pyridine → ZnF₂(py).", "r²SCAN+rVV10": 1.66, "HSE06-D3(BJ)": 1.45, "rev-vdW-DF2": 1.14, "RPBE": 0.51, "ωB97M-V": 1.58}], "agreement": {"margin": 0.03, "all methods but RPBE": {"on_each_member's_sign": {"agree": 12, "disagree": 0}, "on_each_pair's_order": {"agree": 57, "disagree": 2, "too_close_to_tell": 7}}, "all methods": {"on_each_member's_sign": {"agree": 12, "disagree": 0}, "on_each_pair's_order": {"agree": 53, "disagree": 7, "too_close_to_tell": 6}}, "HSE06-D3(BJ) against r²SCAN+rVV10": {"on_each_member's_sign": {"agree": 12, "disagree": 0}, "on_each_pair's_order": {"agree": 59, "disagree": 1, "too_close_to_tell": 6}, "mean_difference": -0.182, "mean_absolute_difference_as_percent_of_the_mean_size": 10.6, "mean_absolute_difference_in_changes_between_members_as_percent_of_their_mean_size": 12.1}, "rev-vdW-DF2 against r²SCAN+rVV10": {"on_each_member's_sign": {"agree": 12, "disagree": 0}, "on_each_pair's_order": {"agree": 59, "disagree": 0, "too_close_to_tell": 7}, "mean_difference": -0.489, "mean_absolute_difference_as_percent_of_the_mean_size": 28.5, "mean_absolute_difference_in_changes_between_members_as_percent_of_their_mean_size": 14.9}, "ωB97M-V against r²SCAN+rVV10": {"on_each_member's_sign": {"agree": 12, "disagree": 0}, "on_each_pair's_order": {"agree": 61, "disagree": 0, "too_close_to_tell": 5}, "mean_difference": -0.0525, "mean_absolute_difference_as_percent_of_the_mean_size": 3.2, "mean_absolute_difference_in_changes_between_members_as_percent_of_their_mean_size": 7.1}, "RPBE against r²SCAN+rVV10": {"on_each_member's_sign": {"agree": 12, "disagree": 0}, "on_each_pair's_order": {"agree": 55, "disagree": 5, "too_close_to_tell": 6}, "mean_difference": -1.1, "mean_absolute_difference_as_percent_of_the_mean_size": 63.8, "mean_absolute_difference_in_changes_between_members_as_percent_of_their_mean_size": 45.5}}}]}